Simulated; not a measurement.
{"series": "Adsorption of trimethylsilyl compounds, Me3SiX, on Si(100)-(2×1), with one H on each dimer atom", "what_changes": "the group X", "about": "These values are gathered from the members' own records, and the series may have further members that aren't given here. A pair of members is compared in the methods that have both. The methods disagree on it if two put it in opposite orders, each by more than any stated margin, and it's otherwise too close to tell if one is within that margin. Signs are counted likewise. A percentage is null where the mean size is within the margin. Agreement between methods doesn't show that they're right.", "quantities": [{"quantity": "adsorption energy, in eV", "methods_and_checks": ["Plane-wave PAW DFT, with one adsorbate in a periodic slab's cell. A learned potential proposed the poses, r²SCAN+rVV10 relaxed the best, and the other functionals took its lowest structure, which they relaxed again on metals and left as it was elsewhere, so another form may be lower in them. Each value is for the lowest structure found in which the adsorbate stays whole, counted from the clean slab and the free adsorbate, and is negative for binding. A member that reacted in every start, or in effect in its lowest structure, is missing. Reactions weren't searched for and no barrier was calculated, so a member with no remark on a lower product may be only metastable too. Members can also differ in their cell, as each one's coverage shows, and unlike surfaces in their slab's thickness and in how fully they're ended."], "members": [{"member": "SiHMe3", "note": "0.8 per nm²; no bond to the surface; its class is unchecked against measurements", "r²SCAN+rVV10": -0.3, "rev-vdW-DF2": -0.32, "RPBE-D3": -0.31, "HSE06-D3": -0.43, "ωB97M-V": -0.4}, {"member": "SiMe4", "note": "0.8 per nm²; no bond to the surface; its class is unchecked against measurements", "r²SCAN+rVV10": -0.28, "rev-vdW-DF2": -0.29, "RPBE-D3": -0.3, "HSE06-D3": -0.39, "ωB97M-V": -0.36}, {"member": "SiMe3F", "note": "0.8 per nm²; no bond to the surface; its class is unchecked against measurements", "r²SCAN+rVV10": -0.33, "rev-vdW-DF2": -0.33, "RPBE-D3": -0.31, "HSE06-D3": -0.43, "ωB97M-V": -0.42}, {"member": "SiMe3Cl", "note": "0.8 per nm²; no bond to the surface; its class is unchecked against measurements", "r²SCAN+rVV10": -0.3, "rev-vdW-DF2": -0.31, "RPBE-D3": -0.3, "HSE06-D3": -0.41, "ωB97M-V": -0.38}, {"member": "SiMe3(OH)", "note": "0.8 per nm²; no bond to the surface; its class is unchecked against measurements", "r²SCAN+rVV10": -0.37, "rev-vdW-DF2": -0.37, "RPBE-D3": -0.35, "HSE06-D3": -0.48, "ωB97M-V": -0.46}, {"member": "SiMe3(OMe)", "note": "0.8 per nm²; no bond to the surface; its class is unchecked against measurements", "r²SCAN+rVV10": -0.34, "rev-vdW-DF2": -0.35, "RPBE-D3": -0.35, "HSE06-D3": -0.45, "ωB97M-V": -0.43}, {"member": "SiMe3(OEt)", "note": "0.8 per nm²; no bond to the surface; its class is unchecked against measurements", "r²SCAN+rVV10": -0.39, "rev-vdW-DF2": -0.4, "RPBE-D3": -0.4, "HSE06-D3": -0.53, "ωB97M-V": -0.5}, {"member": "SiMe3(NMe2)", "note": "0.8 per nm²; no bond to the surface; its class is unchecked against measurements", "r²SCAN+rVV10": -0.45, "rev-vdW-DF2": -0.45, "RPBE-D3": -0.41, "HSE06-D3": -0.55, "ωB97M-V": -0.53}, {"member": "SiMe3(NEt2)", "note": "0.8 per nm²; no bond to the surface; its class is unchecked against measurements", "r²SCAN+rVV10": -0.55, "rev-vdW-DF2": -0.56, "RPBE-D3": -0.53, "HSE06-D3": -0.69, "ωB97M-V": -0.69}, {"member": "SiMe3(NC4H8)", "note": "0.8 per nm²; no bond to the surface; its class is unchecked against measurements", "r²SCAN+rVV10": -0.5, "rev-vdW-DF2": -0.52, "RPBE-D3": -0.51, "HSE06-D3": -0.64, "ωB97M-V": -0.6}, {"member": "SiMe3(NHSiMe3)", "note": "0.8 per nm²; no bond to the surface; its class is unchecked against measurements", "r²SCAN+rVV10": -0.48, "rev-vdW-DF2": -0.49, "RPBE-D3": -0.49, "HSE06-D3": -0.64, "ωB97M-V": -0.6}], "agreement": {"margin": 0.05, "all methods": {"on_each_member's_sign": {"agree": 11, "disagree": 0}, "on_each_pair's_order": {"agree": 32, "disagree": 0, "too_close_to_tell": 23}}, "rev-vdW-DF2 against r²SCAN+rVV10": {"on_each_member's_sign": {"agree": 11, "disagree": 0}, "on_each_pair's_order": {"agree": 36, "disagree": 0, "too_close_to_tell": 19}, "mean_difference": -0.00909, "mean_absolute_difference_as_percent_of_the_mean_size": 2.3, "mean_absolute_difference_in_changes_between_members_as_percent_of_their_mean_size": 7.0}, "RPBE-D3 against r²SCAN+rVV10": {"on_each_member's_sign": {"agree": 11, "disagree": 0}, "on_each_pair's_order": {"agree": 32, "disagree": 0, "too_close_to_tell": 23}, "mean_difference": 0.00273, "mean_absolute_difference_as_percent_of_the_mean_size": 4.0, "mean_absolute_difference_in_changes_between_members_as_percent_of_their_mean_size": 19.5}, "HSE06-D3 against r²SCAN+rVV10": {"on_each_member's_sign": {"agree": 11, "disagree": 0}, "on_each_pair's_order": {"agree": 35, "disagree": 0, "too_close_to_tell": 20}, "mean_difference": -0.123, "mean_absolute_difference_as_percent_of_the_mean_size": 31.5, "mean_absolute_difference_in_changes_between_members_as_percent_of_their_mean_size": 21.1}, "ωB97M-V against r²SCAN+rVV10": {"on_each_member's_sign": {"agree": 11, "disagree": 0}, "on_each_pair's_order": {"agree": 37, "disagree": 0, "too_close_to_tell": 18}, "mean_difference": -0.0982, "mean_absolute_difference_as_percent_of_the_mean_size": 25.2, "mean_absolute_difference_in_changes_between_members_as_percent_of_their_mean_size": 19.5}}}]}